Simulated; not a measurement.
{"formula": "AgInGa4Te8", "space_group": "C2", "property": "Raman spectrum", "method": {"name": "harmonic modes at Γ, from force constants by displacements in r²SCAN+rVV10, and Born charges and Raman tensors by perturbation theory in r²SCAN, with Placzek's formula for a powder's areas at 532 nm and 300 K, off resonance", "program": "The DFT code, with our own scripts for the modes, their symmetries and their areas", "known_error": "In our tests on 40 insulators, half of 110 measured Raman lines were met within 1.4%, and nine in ten within 7%."}, "notes": ["Strongest means of largest area. Widths aren't calculated, and a narrow line may stand taller.", "Only a few kinds of bond are examined in naming a mode's motion, so it may also stretch others.", "Stability away from Γ wasn't calculated.", "The values leave out spin–orbit coupling.", "The remaining notes are on the crystal's structure and ground state.", "r²SCAN+rVV10 puts Cu's and Ag's filled d levels too high, so such a compound's gap is typically 0.6 to 1.1 eV too narrow, and can close.", "With spin–orbit coupling a gap in r²SCAN+rVV10 is usually too narrow, so it needn't be nearer the real one than the gap without."], "caution": "Some of these results are doubtful; see the notes after them.", "structure": {"cell": {"a": 8.652, "b": 11.828, "c": 8.65, "beta": 90.25}, "sites": [["Ag", "2a", 0, 0, 0], ["In", "2b", 0, 0.5052, 0.5], ["Ga", "2a", 0, 0.5145, 0], ["Ga", "2b", 0, 0.99, 0.5], ["Ga", "4c", 0.2379, 0.7528, 0.2463], ["Te", "4c", 0.0079, 0.366, 0.2352], ["Te", "4c", 0.0204, 0.8635, 0.7429], ["Te", "4c", 0.2319, 0.1395, 0.4861], ["Te", "4c", 0.2452, 0.6398, 0.9879]], "relaxed_in": "r²SCAN+rVV10", "starting_structure": "a guess, made by putting other elements into another crystal's structure, and relaxing or resizing it with learned potentials"}, "values": {"lines_allowed_by_symmetry": 39, "strongest_line_cm-1": null, "strongest_line_percent_of_area": null, "strongest_line_efficiency_1e-9_per_cm_per_sr": null, "total_efficiency_1e-9_per_cm_per_sr": null, "lines": [{"frequency_cm-1": 31, "symmetry": "A", "area_percent_of_strongest": null, "kinetic_energy_and_motion": "Te 61%, Ga 18%"}, {"frequency_cm-1": 35, "symmetry": "B", "area_percent_of_strongest": null, "kinetic_energy_and_motion": "Te 51%, Ag 28%"}, {"frequency_cm-1": 40, "symmetry": "B", "area_percent_of_strongest": null, "kinetic_energy_and_motion": "Te 51%, Ag 37%"}, {"frequency_cm-1": 41, "symmetry": "A", "area_percent_of_strongest": null, "kinetic_energy_and_motion": "Te 78%, Ga 21%"}, {"frequency_cm-1": 46, "symmetry": "B", "area_percent_of_strongest": null, "kinetic_energy_and_motion": "Te 67%, Ga 27%"}, {"frequency_cm-1": 52, "symmetry": "A", "area_percent_of_strongest": null, "kinetic_energy_and_motion": "Te 74%"}, {"frequency_cm-1": 52, "symmetry": "B", "area_percent_of_strongest": null, "kinetic_energy_and_motion": "Te 62%, In 17%"}, {"frequency_cm-1": 54, "symmetry": "B", "area_percent_of_strongest": null, "kinetic_energy_and_motion": "Te 61%, In 25%"}, {"frequency_cm-1": 65, "symmetry": "A", "area_percent_of_strongest": null, "kinetic_energy_and_motion": "Te 52%, Ag 24%, Ga 20%"}, {"frequency_cm-1": 68, "symmetry": "A", "area_percent_of_strongest": null, "kinetic_energy_and_motion": "Te 54%, In 27%, Ga 19%"}, {"frequency_cm-1": 69, "symmetry": "B", "area_percent_of_strongest": null, "kinetic_energy_and_motion": "Te 66%, Ga 27%"}, {"frequency_cm-1": 73, "symmetry": "B", "area_percent_of_strongest": null, "kinetic_energy_and_motion": "Te 64%, Ga 31%"}, {"frequency_cm-1": 78, "symmetry": "B", "area_percent_of_strongest": null, "kinetic_energy_and_motion": "Te 67%, Ga 24%"}, {"frequency_cm-1": 92, "symmetry": "A", "area_percent_of_strongest": null, "kinetic_energy_and_motion": "Te 75%, Ga 24%"}, {"frequency_cm-1": 96, "symmetry": "B", "area_percent_of_strongest": null, "kinetic_energy_and_motion": "Te 79%, Ga 20%"}, {"frequency_cm-1": 101, "symmetry": "A", "area_percent_of_strongest": null, "kinetic_energy_and_motion": "Te 100%"}, {"frequency_cm-1": 118, "symmetry": "A", "area_percent_of_strongest": null, "kinetic_energy_and_motion": "Te 87%"}, {"frequency_cm-1": 124, "symmetry": "B", "area_percent_of_strongest": null, "kinetic_energy_and_motion": "Te 65%, Ag 31%; stretches Ag–Te"}, {"frequency_cm-1": 127, "symmetry": "B", "area_percent_of_strongest": null, "kinetic_energy_and_motion": "Te 55%, Ag 42%; stretches Ag–Te"}, {"frequency_cm-1": 129, "symmetry": "A", "area_percent_of_strongest": null, "kinetic_energy_and_motion": "Te 92%"}, {"frequency_cm-1": 133, "symmetry": "A", "area_percent_of_strongest": null, "kinetic_energy_and_motion": "Te 86%"}, {"frequency_cm-1": 134, "symmetry": "B", "area_percent_of_strongest": null, "kinetic_energy_and_motion": "Te 73%, Ag 23%; stretches Ag–Te"}, {"frequency_cm-1": 139, "symmetry": "A", "area_percent_of_strongest": null, "kinetic_energy_and_motion": "Te 99%"}, {"frequency_cm-1": 146, "symmetry": "A", "area_percent_of_strongest": null, "kinetic_energy_and_motion": "Te 74%, Ag 21%; stretches Ag–Te"}, {"frequency_cm-1": 160, "symmetry": "B", "area_percent_of_strongest": null, "kinetic_energy_and_motion": "In 53%, Te 46%"}, {"frequency_cm-1": 161, "symmetry": "B", "area_percent_of_strongest": null, "kinetic_energy_and_motion": "Te 45%, In 32%, Ga 23%"}, {"frequency_cm-1": 162, "symmetry": "A", "area_percent_of_strongest": null, "kinetic_energy_and_motion": "Ga 50%, Te 43%; stretches Ga–Te"}, {"frequency_cm-1": 166, "symmetry": "B", "area_percent_of_strongest": null, "kinetic_energy_and_motion": "Te 44%, Ga 36%, In 19%; stretches Ga–Te"}, {"frequency_cm-1": 169, "symmetry": "B", "area_percent_of_strongest": null, "kinetic_energy_and_motion": "Ga 67%, Te 29%; stretches Ga–Te"}, {"frequency_cm-1": 175, "symmetry": "A", "area_percent_of_strongest": null, "kinetic_energy_and_motion": "Te 45%, In 40%"}, {"frequency_cm-1": 176, "symmetry": "B", "area_percent_of_strongest": null, "kinetic_energy_and_motion": "Ga 72%, Te 25%; stretches Ga–Te"}, {"frequency_cm-1": 200, "symmetry": "A", "area_percent_of_strongest": null, "kinetic_energy_and_motion": "Ga 66%, Te 33%; stretches Ga–Te"}, {"frequency_cm-1": 203, "symmetry": "B", "area_percent_of_strongest": null, "kinetic_energy_and_motion": "Ga 70%, Te 30%; stretches Ga–Te"}, {"frequency_cm-1": 211, "symmetry": "B", "area_percent_of_strongest": null, "kinetic_energy_and_motion": "Ga 66%, Te 34%; stretches Ga–Te"}, {"frequency_cm-1": 213, "symmetry": "A", "area_percent_of_strongest": null, "kinetic_energy_and_motion": "Ga 71%, Te 28%; stretches Ga–Te"}, {"frequency_cm-1": 218, "symmetry": "A", "area_percent_of_strongest": null, "kinetic_energy_and_motion": "Ga 71%, Te 28%; stretches Ga–Te"}, {"frequency_cm-1": 223, "symmetry": "A", "area_percent_of_strongest": null, "kinetic_energy_and_motion": "Ga 76%, Te 24%; stretches Ga–Te"}, {"frequency_cm-1": 223, "symmetry": "B", "area_percent_of_strongest": null, "kinetic_energy_and_motion": "Ga 71%, Te 29%; stretches Ga–Te"}, {"frequency_cm-1": 224, "symmetry": "B", "area_percent_of_strongest": null, "kinetic_energy_and_motion": "Ga 76%, Te 24%; stretches Ga–Te"}], "optical_modes_by_where_symmetry_allows_them": {"Raman and infrared": "18A + 21B"}, "mean_electronic_permittivity": 9.65}, "ground_state": {"method": "r²SCAN+rVV10", "program": "dft", "energy_above_hull_meV_per_atom": 0, "magnetic_order": "none"}, "notes_on_the_results": {"notes": ["In r²SCAN+rVV10 the least direct gap is only 0.57 eV, under our limit of 0.7 eV, below which a response of third order depends strongly on the gap, and may not be converged. So the lines' areas are unsettled, and nothing that rests on them counts as a value.", "Its lines under 50 cm⁻¹ aren't counted among the strongest, in the shares or in the efficiencies. They lie close to the laser's own line, and their areas go nearly as the inverse square of an unsure frequency. As calculated, and in percent of the strongest line above 50 cm⁻¹, those areas are 4 at 31, 2 at 35, 5 at 40, 2 at 41 and 4 at 46 cm⁻¹.", "By the unsettled areas, the line of largest area above 50 cm⁻¹, at 101 cm⁻¹ and of symmetry A, has an efficiency of 10537 × 10⁻⁹ per cm and steradian, and 29% of the area of all the transverse lines above 50 cm⁻¹. Together, they have 36506 × 10⁻⁹ per cm and steradian.", "In the vibration at 101 cm⁻¹, with the largest move of an atom taken as 0.1 Å, the first-order changes of length include +0.02 to +0.05 Å for Ga–Te (2.58 to 2.69 Å long, and changing most at 2.69), +0.05 to +0.06 Å for Ag–Te (2.75 to 2.76 Å long) and +0.01 to +0.02 Å for In–Te (2.81 to 2.82 Å long).", "For the three strongest lines above 50 cm⁻¹ by the unsettled areas, the sites with at least 15% of the kinetic energy are: Te4 (31%), Te2 (28%), Te1 (21%) and Te3 (20%) in the A line at 101 cm⁻¹; Te1 (26%), Te4 (24%), Te2 (18%) and Te3 (17%) in the A line at 118 cm⁻¹; Te3 (22%), Te1 (21%) and In (17%) in the B line at 52 cm⁻¹. An element's sites are numbered in the structure's order.", "With a least direct gap of only 0.57 eV in r²SCAN+rVV10, the Raman strengths are rough, and in our test a gap of 1.2 eV gave ZnO the wrong strongest line. They grow fast as a gap narrows, so any error in the gap shows in them, and a laser of 2.33 eV that is near the real gap, or above it, gives other strengths, by resonance.", "Polar modes are given at their transverse frequencies, with only the Raman area that is scattered within about 15 cm⁻¹ of those. Their longitudinal and oblique waves scatter at other frequencies, up to 232 cm⁻¹, and are left out of the lines, the total and the shares."]}, "run_times": {"this_property": ["r²SCAN+rVV10 finite-difference Γ-point phonons with their ground state (14 atoms, 96 k-points): 6.6 min on 16 vCPUs (AMD EPYC).", "r²SCAN DFPT permittivity and Born charges with their ground state (14 atoms, 96 k-points, further k-points of its own for the field's response): 12 min on 16 vCPUs (Intel Xeon).", "r²SCAN DFPT Raman tensors and χ⁽²⁾ with their ground state (14 atoms, 48 k-points, 7×7×7 k-mesh for the density and further k-points of its own for the field's response): 86 min on 16 vCPUs (Intel Xeon).", "Together these used 28 vCPU-hours."]}}